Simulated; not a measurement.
{"material": "Cccm SrGa₂Te₄(010) on P-3m1 MgAl₂C₂(0001)", "family": "junctions of semiconductors and insulators", "design": {"substrate": "MgAl2C2", "film": "SrGa2Te4", "fit": 1}, "method": "One abrupt interface between two stoichiometric slabs in vacuum, at 0 K, with the film strained to the substrate. Indices are on the axes of each space group's standard setting. Each crystal was relaxed beforehand in r²SCAN+rVV10 in VASP. The learned potential PET-MAD ranked its faces and endings, and with D3 chose the arrangement, and but for magnetic metals and some other magnets set the film's thinning and inner displacements and each slab's far face, which DFT holds as they are. r²SCAN+rVV10 in our DFT code (PAW, 480 eV, dipole correction) relaxed up to 6 Å on each side of the interface, and the same atoms of each slab alone, for up to three pairs of endings. The values are those of the pair with the highest work of separation less the cost of its two cuts, which is the potential's less what the bare slabs gain in DFT. Band edges are those of the unstrained bulk crystals in HSE06, plus any spin–orbit shift from r²SCAN in VASP, lined up by the atoms' potentials in each slab's middle, and followed to the interface along any field there.", "check_against_measurements": {"summary": "The valence offsets were compared with published measurements on 103 pairs, whatever face was measured, and the conduction offsets on 40, many of them derived from measured gaps. They were 0.91 and 0.93 eV off (root mean square). Half of the valence offsets were within 0.38 eV, but 19 missed by over 1 eV, and the worst by 3.9 eV. Sorted afterwards, those with a face that is said to be made neutral by a partly filled plane, or with a warning of a field, did no better than predicting no change, and those with a gap of over 6 eV were about 1.2 eV off. The work and the dipole are unchecked. About a fifth of the library was added after this comparison: most of its magnets, ordered alloys and semimetals, every crystal of over 24 atoms, and those with Pr, Nd or a noble gas.", "properties": {"valence offset": {"bar": "missed, with a mean error in a change of 0.92 eV, against a bar of 0.35 and 1.76 for predicting no change", "least_change_taken_as_resolved": "0.95 eV"}, "conduction offset": {"bar": "missed, with a mean error in a change of 0.70 eV, against a bar of 0.35 and 1.42 for predicting no change", "least_change_taken_as_resolved": "0.95 eV"}}}, "known_limit": "Our DFT code often warns that a k-mesh, which is shifted off Γ, lacks the crystal's symmetry. For 107 bulk crystals with that warning, the HSE06 gaps were within 0.1 eV of VASP's. Its effect on the slabs is untested.", "warnings": ["Nothing tests how far the two crystals would react in time, or whether this interface could be grown. Other faces, endings or oxygen contents can give very different values."], "caution": "Some of these results are doubtful; see the notes after them.", "substrate": {"formula": "MgAl2C2", "space_group": "P-3m1", "lattice_lengths_A": [3.366, 3.366, 5.76], "face": "(0001)", "cells_in_the_ending": 1, "outer_planes_before_relaxing": "Al, C at 0.5 Å, Mg at 2.0 Å", "on_the_relaxed_bare_face": "each element's outermost atom lies at a depth of 0.0 Å for Al, 0.4 Å for C and 2.0 Å for Mg", "hse06_gap_eV": 2.53, "r2scan_rvv10_gap_without_spin_orbit_coupling_eV": 2.13, "spin_orbit_coupling_included": false, "bare_ionisation_energy_eV": 4.26, "bare_electron_affinity_eV": 1.74}, "film": {"formula": "SrGa2Te4", "space_group": "Cccm", "lattice_lengths_A": [6.724, 11.68, 11.715], "face": "(010)", "cells_in_the_ending": 1, "outer_planes_before_relaxing": "Sr, Te₂ at 0.9 Å, Ga₄Te₄ at 2.9 Å (the cut goes through a plane of Sr₂, and leaves it partly filled, with Sr)", "on_the_relaxed_bare_face": "each element's outermost atom lies at a depth of 0.0 Å for Sr, 0.2 Å for Te and 2.2 Å for Ga", "note": "The lattice lengths are the unstrained crystal's, and the bare levels the strained film's.", "hse06_gap_eV": 0.85, "r2scan_rvv10_gap_without_spin_orbit_coupling_eV": 0.66, "spin_orbit_coupling_included": true, "bare_ionisation_energy_eV": 4.12, "bare_electron_affinity_eV": 3.28}, "fit": "1 cell of SrGa₂Te₄(010) on 8 of MgAl₂C₂(0001), with [100] along [11-20], in 78.5 Å² and 216 atoms; the film is strained by +0.1% and −0.5% in the plane and +0.3% along its normal", "values": {"valence_offset_eV": -0.23, "conduction_offset_eV": -1.91, "work_of_separation_J_per_m2": 0.46, "shortest_distance_across_A": 2.99, "interface_dipole_eV": -0.37, "alignment": "staggered (type II), with the lower conduction edge in SrGa₂Te₄ and the higher valence edge in MgAl₂C₂"}, "standard_errors": {"valence_offset_eV": 0.2, "conduction_offset_eV": 0.2, "interface_dipole_eV": 0.2}, "definitions": {"valence_offset_eV": "The film's valence edge less the substrate's.", "conduction_offset_eV": "The film's conduction edge less the substrate's.", "work_of_separation_J_per_m2": "The energy to part the interface into two relaxed slabs, with the film still strained.", "shortest_distance_across_A": "The shortest distance between an atom of the substrate and one of the film.", "interface_dipole_eV": "How far joining raises the film's levels against the substrate's, from where a common vacuum level puts them.", "standard_errors": "Rough allowances for tied endings, a field in a slab, charge in r²SCAN's bands or a semimetal's gap on the k-mesh. They aren't statistical, and leave out the method's own error."}, "search": ["the learned potential PET-MAD, with D3's dispersion, relaxed 32 placings, and has a work of separation of 0.48 J/m² for this one", "MgAl₂C₂ ends, before relaxing and in one cell of its face, in Al, C at 0.5 Å, Mg at 2.0 Å", "SrGa₂Te₄ ends, before relaxing and in one cell of its face, in Sr, Te₂ at 0.9 Å, Ga₄Te₄ at 2.9 Å (the cut goes through a plane of Sr₂, and leaves it partly filled, with Sr)"], "other_endings": [], "bonding": "shortest distance across 2.99 Å (Te–Al, the film's atom first); contacts within 1.17 times their covalent radii and 0.7 Å of both atoms' shortest: Te–Al 1.3 per nm² at 2.99 Å, Sr–Al 3.8 per nm² at 3.02–3.37 Å, Sr–C 1.3 per nm² at 3.10 Å", "structure": {"cell_A": [[6.732, 0.0, 0.0], [0.0, 11.661, 0.0], [0.0, 0.0, 60.48]], "symbols": "Al C Mg C Al Al C Mg C Al Al C Mg C Al Al C Mg C Al Al C Mg C Al Al C Mg C Al Al C Mg C Al Al C Mg C Al Al C Mg C Al Al C Mg C Al Al C Mg C Al Al C Mg C Al Al C Mg C Al Al C Mg C Al Al C Mg C Al Al C Mg C Al Al C Mg C Al Al C Mg C Al Al C Mg C Al Al C Mg C Al Al C Mg C Al Al C Mg C Al Al C Mg C Al Al C Mg C Al Al C Mg C Al Al C Mg C Al Al C Mg C Al Al C Mg C Al Al C Mg C Al Al C Mg C Al Al C Mg C Al Al C Mg C Al Sr Te Te Ga Ga Te Te Te Te Ga Ga Te Te Sr Sr Te Te Ga Ga Te Te Te Te Ga Ga Te Te Sr Sr Te Te Ga Ga Te Te Te Te Ga Ga Te Te Sr Sr Te Te Ga Ga Te Te Te Te Ga Ga Te Te Sr", "substrate_atoms": 160, "positions_from_the_learned_potential_A": [[1.68, 0.98, 7.36], [6.73, 1.95, 7.79], [0.0, 0.0, 9.38], [1.68, 0.97, 10.93], [6.73, 1.94, 11.39], [1.68, 0.97, 13.13], [0.0, 1.94, 13.59], [0.0, 0.0, 15.14], [1.68, 0.97, 16.7], [0.0, 1.94, 17.16], [1.68, 0.97, 18.89], [0.0, 1.94, 19.35], [0.0, 0.0, 20.9], [1.68, 0.97, 22.46], [0.0, 1.94, 22.92], [1.68, 0.98, 24.67], [6.73, 1.95, 25.12], [6.72, 11.58, 26.7], [1.67, 0.94, 28.33], [6.73, 2.03, 28.52], [5.05, 0.98, 7.36], [3.37, 1.95, 7.79], [3.37, 0.0, 9.38], [5.05, 0.97, 10.93], [3.37, 1.94, 11.39], [5.05, 0.97, 13.13], [3.37, 1.94, 13.59], [3.37, -0.0, 15.14], [5.05, 0.97, 16.7], [3.37, 1.94, 17.16], [5.05, 0.97, 18.89], [3.37, 1.94, 19.35], [3.37, -0.0, 20.9], [5.05, 0.97, 22.46], [3.37, 1.94, 22.92], [5.06, 0.97, 24.66], [3.37, 1.95, 25.13], [3.38, 11.64, 26.68], [5.07, 0.94, 28.54], [3.36, 1.96, 28.78], [3.37, 3.89, 7.36], [1.68, 4.86, 7.79], [1.68, 2.92, 9.38], [3.37, 3.89, 10.93], [1.68, 4.86, 11.39], [3.37, 3.89, 13.13], [1.68, 4.86, 13.59], [1.68, 2.92, 15.14], [3.37, 3.89, 16.7], [1.68, 4.86, 17.16], [3.37, 3.89, 18.89], [1.68, 4.86, 19.35], [1.68, 2.92, 20.9], [3.37, 3.89, 22.46], [1.68, 4.86, 22.92], [3.37, 3.9, 24.63], [1.69, 4.86, 25.1], [1.74, 3.01, 26.65], [3.38, 3.88, 28.18], [1.68, 4.83, 28.8], [1.68, 6.81, 7.36], [6.73, 7.78, 7.79], [0.0, 5.83, 9.38], [1.68, 6.8, 10.93], [6.73, 7.77, 11.39], [1.68, 6.8, 13.13], [0.0, 7.77, 13.59], [0.0, 5.83, 15.14], [1.68, 6.8, 16.7], [0.0, 7.77, 17.16], [1.68, 6.8, 18.89], [0.0, 7.77, 19.35], [0.0, 5.83, 20.9], [1.68, 6.8, 22.46], [0.0, 7.77, 22.92], [1.68, 6.8, 24.65], [0.0, 7.77, 25.11], [0.03, 5.84, 26.71], [1.67, 6.78, 28.33], [6.72, 7.77, 28.76], [6.73, 3.89, 7.36], [5.05, 4.86, 7.79], [5.05, 2.92, 9.38], [0.0, 3.89, 10.93], [5.05, 4.86, 11.39], [6.73, 3.89, 13.13], [5.05, 4.86, 13.59], [5.05, 2.92, 15.14], [6.73, 3.89, 16.7], [5.05, 4.86, 17.16], [6.73, 3.89, 18.89], [5.05, 4.86, 19.35], [5.05, 2.92, 20.9], [6.73, 3.89, 22.46], [5.05, 4.86, 22.92], [0.0, 3.89, 24.66], [5.05, 4.85, 25.08], [4.99, 3.02, 26.62], [6.72, 3.93, 28.11], [5.05, 4.86, 28.66], [5.05, 6.81, 7.36], [3.37, 7.78, 7.79], [3.37, 5.83, 9.38], [5.05, 6.8, 10.93], [3.37, 7.77, 11.39], [5.05, 6.8, 13.13], [3.37, 7.77, 13.59], [3.37, 5.83, 15.14], [5.05, 6.8, 16.7], [3.37, 7.77, 17.16], [5.05, 6.8, 18.89], [3.37, 7.77, 19.35], [3.37, 5.83, 20.9], [5.05, 6.8, 22.46], [3.37, 7.77, 22.92], [5.05, 6.79, 24.66], [3.36, 7.77, 25.1], [3.34, 5.82, 26.7], [5.04, 6.8, 28.22], [3.36, 7.75, 28.72], [3.37, 9.72, 7.36], [1.68, 10.69, 7.79], [1.68, 8.75, 9.38], [3.37, 9.72, 10.93], [1.68, 10.69, 11.39], [3.37, 9.72, 13.13], [1.68, 10.69, 13.59], [1.68, 8.75, 15.14], [3.37, 9.72, 16.7], [1.68, 10.69, 17.16], [3.37, 9.72, 18.89], [1.68, 10.69, 19.35], [1.68, 8.75, 20.9], [3.37, 9.72, 22.46], [1.68, 10.69, 22.92], [3.37, 9.71, 24.67], [1.68, 10.69, 25.11], [1.68, 8.69, 26.68], [3.37, 9.68, 28.16], [1.72, 10.62, 28.62], [6.73, 9.72, 7.36], [5.05, 10.69, 7.79], [5.05, 8.75, 9.38], [0.0, 9.72, 10.93], [5.05, 10.69, 11.39], [0.0, 9.72, 13.13], [5.05, 10.69, 13.59], [5.05, 8.75, 15.14], [0.0, 9.72, 16.7], [5.05, 10.69, 17.16], [0.0, 9.72, 18.89], [5.05, 10.69, 19.35], [5.05, 8.75, 20.9], [0.0, 9.72, 22.46], [5.05, 10.69, 22.92], [0.0, 9.71, 24.66], [5.05, 10.69, 25.12], [5.04, 8.72, 26.69], [0.02, 9.71, 28.19], [5.02, 10.59, 28.78], [0.11, 6.39, 53.12], [5.36, 3.46, 52.98], [1.59, 9.32, 52.98], [3.6, 3.38, 51.01], [3.35, 9.41, 51.01], [1.92, 5.42, 50.79], [1.9, 1.4, 51.0], [5.03, 7.36, 50.79], [5.06, 11.38, 50.99], [0.21, 3.36, 50.82], [0.02, 9.42, 50.82], [5.18, 3.46, 48.88], [1.79, 9.32, 48.87], [3.48, 6.39, 47.99], [3.47, 0.56, 48.0], [1.87, 3.48, 47.1], [5.09, 9.31, 47.1], [0.1, 3.48, 45.15], [0.12, 9.31, 45.15], [5.16, 5.52, 45.07], [5.16, 1.43, 45.07], [1.79, 7.26, 45.07], [1.8, 11.35, 45.07], [3.49, 3.48, 44.98], [3.47, 9.31, 44.98], [1.72, 3.48, 43.04], [5.24, 9.31, 43.04], [0.11, 6.39, 42.14], [0.11, 0.56, 42.14], [5.24, 3.48, 41.24], [1.72, 9.31, 41.24], [3.47, 3.48, 39.3], [3.49, 9.31, 39.3], [1.8, 5.52, 39.21], [1.79, 1.43, 39.21], [5.16, 7.26, 39.21], [5.16, 11.35, 39.21], [0.12, 3.48, 39.12], [0.1, 9.31, 39.12], [5.09, 3.48, 37.18], [1.87, 9.31, 37.18], [3.48, 6.39, 36.28], [3.47, 0.56, 36.28], [1.81, 3.5, 35.41], [5.17, 9.29, 35.42], [0.03, 3.6, 33.49], [0.25, 9.21, 33.52], [5.1, 5.58, 33.21], [5.08, 1.52, 33.52], [1.85, 7.18, 33.25], [1.96, 11.26, 33.42], [3.43, 3.59, 33.34], [3.56, 9.15, 33.34], [1.68, 3.44, 31.32], [5.31, 9.18, 31.31], [0.03, 0.47, 31.08]], "relaxed_positions_A": [[1.68, 0.98, 7.36], [6.73, 1.95, 7.79], [0.0, 0.0, 9.38], [1.68, 0.97, 10.93], [6.73, 1.94, 11.39], [1.68, 0.97, 13.13], [0.0, 1.94, 13.59], [0.0, 0.0, 15.14], [1.68, 0.97, 16.7], [0.0, 1.94, 17.16], [1.68, 0.97, 18.89], [0.0, 1.94, 19.35], [0.0, 0.0, 20.9], [1.68, 0.97, 22.46], [0.0, 1.94, 22.92], [1.68, 0.97, 24.67], [6.73, 1.94, 25.13], [6.74, 11.58, 26.69], [1.68, 0.94, 28.36], [6.74, 2.02, 28.52], [5.05, 0.98, 7.36], [3.37, 1.95, 7.79], [3.37, 0.0, 9.38], [5.05, 0.97, 10.93], [3.37, 1.94, 11.39], [5.05, 0.97, 13.13], [3.37, 1.94, 13.59], [3.37, 0.0, 15.14], [5.05, 0.97, 16.7], [3.37, 1.94, 17.16], [5.05, 0.97, 18.89], [3.37, 1.94, 19.35], [3.37, 0.0, 20.9], [5.05, 0.97, 22.46], [3.37, 1.94, 22.92], [5.06, 0.97, 24.66], [3.37, 1.95, 25.13], [3.38, 11.63, 26.68], [5.09, 0.93, 28.55], [3.38, 1.94, 28.75], [3.37, 3.89, 7.36], [1.68, 4.86, 7.79], [1.68, 2.92, 9.38], [3.37, 3.89, 10.93], [1.68, 4.86, 11.39], [3.37, 3.89, 13.13], [1.68, 4.86, 13.59], [1.68, 2.92, 15.14], [3.37, 3.89, 16.7], [1.68, 4.86, 17.16], [3.37, 3.89, 18.89], [1.68, 4.86, 19.35], [1.68, 2.92, 20.9], [3.37, 3.89, 22.46], [1.68, 4.86, 22.92], [3.37, 3.9, 24.62], [1.69, 4.86, 25.1], [1.75, 3.0, 26.65], [3.38, 3.87, 28.21], [1.69, 4.84, 28.78], [1.68, 6.81, 7.36], [6.73, 7.78, 7.79], [0.0, 5.83, 9.38], [1.68, 6.8, 10.93], [6.73, 7.77, 11.39], [1.68, 6.8, 13.13], [0.0, 7.77, 13.59], [0.0, 5.83, 15.14], [1.68, 6.8, 16.7], [0.0, 7.77, 17.16], [1.68, 6.8, 18.89], [0.0, 7.77, 19.35], [0.0, 5.83, 20.9], [1.68, 6.8, 22.46], [0.0, 7.77, 22.92], [1.68, 6.8, 24.64], [0.0, 7.77, 25.11], [0.02, 5.82, 26.71], [1.69, 6.78, 28.3], [6.74, 7.75, 28.73], [6.73, 3.89, 7.36], [5.05, 4.86, 7.79], [5.05, 2.92, 9.38], [0.0, 3.89, 10.93], [5.05, 4.86, 11.39], [6.73, 3.89, 13.13], [5.05, 4.86, 13.59], [5.05, 2.92, 15.14], [6.73, 3.89, 16.7], [5.05, 4.86, 17.16], [6.73, 3.89, 18.89], [5.05, 4.86, 19.35], [5.05, 2.92, 20.9], [6.73, 3.89, 22.46], [5.05, 4.86, 22.92], [0.0, 3.89, 24.65], [5.05, 4.85, 25.09], [5.0, 3.02, 26.62], [6.73, 3.93, 28.12], [5.05, 4.86, 28.67], [5.05, 6.81, 7.36], [3.37, 7.78, 7.79], [3.37, 5.83, 9.38], [5.05, 6.8, 10.93], [3.37, 7.77, 11.39], [5.05, 6.8, 13.13], [3.37, 7.77, 13.59], [3.37, 5.83, 15.14], [5.05, 6.8, 16.7], [3.37, 7.77, 17.16], [5.05, 6.8, 18.89], [3.37, 7.77, 19.35], [3.37, 5.83, 20.9], [5.05, 6.8, 22.46], [3.37, 7.77, 22.92], [5.05, 6.8, 24.66], [3.36, 7.77, 25.11], [3.35, 5.82, 26.7], [5.05, 6.79, 28.24], [3.37, 7.75, 28.71], [3.37, 9.72, 7.36], [1.68, 10.69, 7.79], [1.68, 8.75, 9.38], [3.37, 9.72, 10.93], [1.68, 10.69, 11.39], [3.37, 9.72, 13.13], [1.68, 10.69, 13.59], [1.68, 8.75, 15.14], [3.37, 9.72, 16.7], [1.68, 10.69, 17.16], [3.37, 9.72, 18.89], [1.68, 10.69, 19.35], [1.68, 8.75, 20.9], [3.37, 9.72, 22.46], [1.68, 10.69, 22.92], [3.37, 9.71, 24.66], [1.68, 10.69, 25.12], [1.69, 8.69, 26.68], [3.38, 9.67, 28.17], [1.73, 10.62, 28.64], [6.73, 9.72, 7.36], [5.05, 10.69, 7.79], [5.05, 8.75, 9.38], [0.0, 9.72, 10.93], [5.05, 10.69, 11.39], [0.0, 9.72, 13.13], [5.05, 10.69, 13.59], [5.05, 8.75, 15.14], [0.0, 9.72, 16.7], [5.05, 10.69, 17.16], [0.0, 9.72, 18.89], [5.05, 10.69, 19.35], [5.05, 8.75, 20.9], [0.0, 9.72, 22.46], [5.05, 10.69, 22.92], [0.0, 9.71, 24.66], [5.05, 10.69, 25.13], [5.04, 8.71, 26.7], [0.02, 9.7, 28.25], [5.03, 10.6, 28.77], [0.08, 6.45, 53.28], [5.33, 3.52, 53.14], [1.56, 9.37, 53.14], [3.57, 3.43, 51.17], [3.32, 9.46, 51.16], [1.89, 5.48, 50.94], [1.87, 1.45, 51.15], [5.0, 7.41, 50.94], [5.02, 11.44, 51.15], [0.17, 3.41, 50.98], [-0.02, 9.47, 50.97], [5.14, 3.52, 49.03], [1.75, 9.37, 49.03], [3.45, 6.45, 48.15], [3.44, 0.62, 48.15], [1.83, 3.53, 47.25], [5.05, 9.36, 47.25], [0.07, 3.53, 45.31], [0.09, 9.36, 45.31], [5.13, 5.58, 45.22], [5.12, 1.49, 45.23], [1.76, 7.32, 45.22], [1.76, 11.41, 45.22], [3.45, 3.53, 45.14], [3.43, 9.36, 45.14], [1.68, 3.53, 43.19], [5.2, 9.36, 43.19], [0.08, 6.45, 42.3], [0.07, 0.62, 42.3], [5.2, 3.53, 41.4], [1.68, 9.36, 41.4], [3.43, 3.53, 39.46], [3.45, 9.36, 39.46], [1.76, 5.58, 39.37], [1.76, 1.49, 39.37], [5.12, 7.32, 39.37], [5.13, 11.41, 39.37], [0.09, 3.53, 39.28], [0.07, 9.36, 39.28], [5.05, 3.53, 37.34], [1.83, 9.36, 37.34], [3.45, 6.45, 36.44], [3.44, 0.62, 36.44], [1.78, 3.55, 35.53], [5.1, 9.34, 35.57], [-0.01, 3.66, 33.62], [0.15, 9.27, 33.64], [5.04, 5.62, 33.37], [5.05, 1.58, 33.62], [1.8, 7.28, 33.42], [1.84, 11.32, 33.62], [3.38, 3.62, 33.42], [3.49, 9.26, 33.48], [1.59, 3.54, 31.47], [5.22, 9.26, 31.5], [0.04, 0.5, 31.12]], "largest_force_eV_per_A": 0.02}, "notes_on_the_results": {"warnings": ["SrGa₂Te₄'s bare levels, and so the dipole, are those of its partly filled plane, and may be far from a real surface's. So may the line-up, where the crystals hardly bond.", "In r²SCAN's narrower gaps the two crystals' bands overlap, so charge that passes between them may make the offsets too small."]}, "run_times": ["structure search with the learned potential PET-MAD and D3 (216 atoms): 575 s on 16 vCPUs (AMD EPYC).", "r²SCAN+rVV10 potentials and edges of a bulk crystal in our DFT code, 2 runs (5 to 14 atoms): 4 to 12 s each on 16 vCPUs (AMD EPYC, Intel Xeon).", "HSE06 band edges of a bulk crystal in our DFT code, 2 runs (5 to 14 atoms): 6 to 17 s each on 16 vCPUs (AMD EPYC).", "r²SCAN+rVV10 relaxation of a slab in our DFT code, 3 runs (56 to 216 atoms): 143 to 1,453 s each on 16 vCPUs (AMD EPYC, Intel Xeon).", "r²SCAN+rVV10 single point of a slab in our DFT code, 3 runs (56 to 216 atoms): 56 to 532 s each on 16 vCPUs (AMD EPYC, Intel Xeon)."]}